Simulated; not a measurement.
{"what": "Exchange of hydroxide, oxide or water for Cl⁻, and a proton, to give Ge(IV) with 1 × chloride, at a net charge of −2", "ligand": {"name": "chloride", "as_a_neutral_molecule": "HCl", "SMILES_without_its_movable_protons,_and_with_its_donors_numbered": "[Cl-:1]"}, "about": "An equilibrium in water at 25 °C and infinite dilution, of the sort that decides what wet etches, cleans and polishes dissolve and keep in solution. A complex here has one central atom, and is given in its lowest form found, with whatever number of bound waters that has. Ions and ligands are crossed to fill series, so many of these species would really precipitate, polymerise or react further, or form too slowly to be seen, and none of that is considered.", "series": ["Exchange of hydroxide, oxide or water for Cl⁻, and a proton, to give M(IV) with 1 × chloride, at a net charge of −2", "Exchange of hydroxide, oxide or water for L, with a charge of −1, and a proton, to give Ge(IV) with 1 × L, at a net charge of −2", "Exchange of hydroxide, oxide or water for Cl⁻, and a proton, to give Ge(IV) with n × chloride, at a net charge of −2", "Exchange of hydroxide, oxide or water for Cl⁻, and a proton, to give Ge(IV) with 1 × chloride, at a net charge of q"], "method": "The learned potential OrbMol-v2, with a cheap continuum and corrections from DFT, searched the number of bound waters, the donors, the protons' places, the shape and the conformation. The lowest forms were then relaxed in B3LYP-D4 by PySCF, in C-PCM water with SMD's radii, with def2-SVP on H to F, def2-TZVP on heavier atoms (less the main groups' f functions), and diffuse functions on N, chalcogens and halogens.", "no_result": "No stable form of Ge(IV) with 1 × chloride, at a net charge of −2, was found. As DFT relaxed it: in 6 attempts, a ligand came off the centre. That doesn't show that there is none.", "run_times": ["a search by a learned potential (OrbMol-v2, with a cheap continuum), with single points by B3LYP-D4 in C-PCM water in PySCF, 3 runs (3 to 13 atoms): 18 to 113 s each on 8 vCPUs (AMD EPYC).", "relaxation of the likeliest forms by B3LYP-D4 in C-PCM water, in PySCF, 2 runs (12 to 13 atoms): 127 to 179 s each on 8 vCPUs (Intel Xeon).", "a search by a learned potential (OrbMol-v2, with a cheap continuum), with single points and forces by B3LYP-D4 in C-PCM water in PySCF, 2 runs (12 to 13 atoms): 103 to 127 s each on 8 vCPUs (AMD EPYC, Intel Xeon).", "relaxation of the likeliest forms by B3LYP-D4 in C-PCM water, in PySCF (3 atoms): 17 s on 4 vCPUs (AMD EPYC).", "vibrations by B3LYP-D4 in C-PCM water, in PySCF (3 atoms): 5 s on 4 vCPUs (AMD EPYC).", "def2-TZVPD single points in PySCF, in four functionals in SMD water, and in ωB97M-V also in C-PCM and a vacuum, 6 runs (1 to 13 atoms): 9 to 247 s each on 4 vCPUs (AMD EPYC, Intel Xeon).", "vibrations by B3LYP-D4 in C-PCM water, in PySCF (13 atoms): 119 s on 16 vCPUs (Intel Xeon).", "a search of outer waters by a learned potential (OrbMol-v2, with a cheap continuum), 6 runs (37 to 49 atoms): 419 to 940 s each on 32 vCPUs (AMD EPYC).", "relaxation with outer waters by B3LYP-D4 in C-PCM water, in PySCF, 6 runs (37 to 49 atoms): 310 to 916 s each on 16 vCPUs (AMD EPYC, Intel Xeon).", "vibrations with outer waters by B3LYP-D4 in C-PCM water, in PySCF, 9 runs (37 to 49 atoms): 642 to 1,856 s each on 32 vCPUs (AMD EPYC).", "def2-TZVPD single points in PySCF, in three functionals in SMD water, 3 runs (49 atoms): 941 to 946 s each on 16 vCPUs (AMD EPYC).", "single point by B3LYP-D4 in C-PCM water, in PySCF (1 atoms): 11 s on 4 vCPUs (AMD EPYC).", "def2-TZVPD single points in PySCF, in three functionals in SMD water, 3 runs (37 atoms): 535 to 639 s each on 8 vCPUs (AMD EPYC, Intel Xeon)."]}